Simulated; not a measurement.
{"property": "nucleation of a metal on a surface: a small cluster, flat against heaped", "metal": "Rh", "atoms": 6, "substrate": "bare ZrN(100)", "series": ["Rh clusters on bare ZrN(100), by the number of atoms", "Clusters of 6 atoms on bare ZrN(100), by the metal", "Clusters of 6 Rh atoms, by the substrate"], "slab": "The slab was cut from the bulk crystal, with 4 atomic layers. The lowest 2 are held at the bulk's places. Its cell has 104 atoms. ", "method": "Plane-wave PAW DFT, with a dipole correction, a 3×3 k-mesh and 0.15 eV of Gaussian smearing, from which the energies are extrapolated to none. r²SCAN+rVV10 (cutoff 510 eV) chose the structures. RPBE (510 eV) and PBEsol (510 eV) relaxed those again wherever they give a value, with no wider search. All are on r²SCAN+rVV10's lattice. In the DFT code each final energy had a search for lower electronic states with collinear spins, which doesn't try every magnetic order. There is no spin–orbit, zero-point or thermal term, and no vibrations were calculated. The free atom is in each method's lowest state, which needn't be the real atom's.", "search": "The learned potentials PET-MAD-S v1.6.0 and PET-OMat-S v1.0.0 (with D3) and a third one relaxed 510 random, grown and altered starts, and any that split or came within 4.3 Å of its periodic image was dropped. r²SCAN+rVV10 at 450 eV on a 2×2 k-mesh shifted off Γ began to relax 22 of their low structures, and went on with 4, of which 2 had the full settings. A potential also chose some of the relaxations' steps, but every structure here ends on DFT's own forces (at most 0.06 eV/Å, or 0.08 in the other relaxed methods).", "definitions": "A cluster is heaped if an atom sits on top of others, or stands over 1.2 Å above one and clearly further from the slab, so an upright one counts. Any other is called flat, and can be tilted, puckered or even three-dimensional. Either may be a saddle. One under which a bond of the slab has parted counts apart, as reacted. Reactions, alloying and defects weren't searched for. But for their difference, the energies are of the lower of flat and heaped, and a positive binding is a gain.", "known_errors": "This method missed our own marks against measurements. In r²SCAN+rVV10, dimers' binding on metals had a median error of 47% (0.09 eV; always guessing the measured median gives 34%), too strong in 6 of 14, with the right sign in 10 of 11 changes over 0.1 eV. Lone atoms' binding, nearly all on metals, had a median error of 26% (0.53 eV; always guessing the measured median gives 15%), too strong in 21 of 26, with the right sign in 48 of 62 changes over 0.1 eV. Whether the flat cluster of six is the lower gave the observed wetting in 50 of 59 pairs, and wrongly said 'wets' in 9 and 'does not wet' in 0, while guessing that metals alone are wetted gets 50. No nitride, silica or passivated face was among these. A search of twice the effort from another seed, on 25 random pairs of this sort, ended over 0.1 eV lower for 8 of 129 structures and as much higher for 1 (by at most 1.2 eV, or 11% of that one's binding against free atoms). It found 6 forms that the first hadn't, and missed 3. With a denser mesh (and a metal one layer thicker) or a wider sheet, the binding per atom of 12 clusters of four against free atoms moved by at most 0.09 eV (2%). Heaped less flat moved by at most 0.11 eV (10% of its mean size), but for one case whose new search missed the lowest heap, by 2.0 eV.", "doubts": ["Some of these results are doubtful; see the notes after them."], "energies_eV": {"heaped less flat, for the whole cluster (positive if flat is lower)": {"r²SCAN+rVV10": -0.55, "RPBE": -0.66, "PBEsol": -0.68}, "binding per atom, against lone adatoms": {"r²SCAN+rVV10": 0.51, "RPBE": 0.43, "PBEsol": 0.59}, "binding of the last atom, against a lone adatom": {"r²SCAN+rVV10": 0.36, "RPBE": 0.28, "PBEsol": 0.43}, "energy per atom over the bulk metal": {"r²SCAN+rVV10": 0.72, "RPBE": 0.62, "PBEsol": 0.85}, "binding per atom, against free atoms": {"r²SCAN+rVV10": 5.07, "RPBE": 4.37, "PBEsol": 5.82}, "binding against two clusters, of 4 and 2 atoms": {"r²SCAN+rVV10": 0.91, "RPBE": 0.78, "PBEsol": 1.09}, "binding against two clusters, of 3 and 3 atoms": {"r²SCAN+rVV10": 0.94, "RPBE": 0.99, "PBEsol": 1.14}}, "agreement_on_the_sign": {"heaped less flat, for the whole cluster (positive if flat is lower)": "all 3 methods agree", "binding per atom, against lone adatoms": "all 3 methods agree"}, "structures_in_r²SCAN+rVV10": {"surface_cell_ang": [[11.67, 0.0], [0.0, 11.67]], "flat": {"shape": "planar", "raised_atoms": 0, "distances_between_neighbours_ang": [2.96, 2.96, 2.97, 2.97, 3.0, 3.0, 3.06], "each_atom's_nearest_in_the_slab_ang": ["N 1.98", "N 1.98", "N 1.99", "N 1.99", "N 1.98", "N 1.98"], "heights_over_the_clean_slab's_highest_atom_but_H_ang": [1.73, 1.72, 1.75, 1.75, 1.73, 1.72], "largest_move_of_a_slab_atom_but_H_ang": 0.24, "bader_charge_e": -3.17, "atoms'_Hirshfeld_moments_muB": [0.1, 0.1, 0.2, 0.2, 0.1, 0.1], "moment_of_the_cell_muB": 0.5, "work_function_eV": 3.66, "binding_within_the_cluster_lifted_off_and_frozen_eV": 8.75, "binding_of_that_frozen_cluster_to_the_slab_eV": 21.14, "distance_to_its_periodic_image_ang": 5.1, "atoms_from_its_middle_ang": ["Rh 0.39 3.30 0.00", "Rh 2.89 1.64 -0.01", "Rh 1.28 -0.84 0.01", "Rh -1.28 0.84 0.01", "Rh -0.39 -3.29 0.00", "Rh -2.89 -1.64 -0.01"], "nearest_slab_atoms_ang": ["N -3.16 -1.81 -1.96", "N 3.16 1.81 -1.96", "N 0.45 3.63 -1.95", "N -0.45 -3.63 -1.95", "N 1.36 -0.91 -1.97", "N -1.36 0.91 -1.97", "Zr 0.88 1.34 -1.73", "Zr -0.89 -1.34 -1.73", "Zr 3.60 -0.46 -1.70", "Zr -3.60 0.46 -1.70", "Zr 1.82 -3.15 -1.70", "Zr -1.82 3.15 -1.70", "Zr -2.71 -4.05 -1.70", "Zr 2.71 4.06 -1.70", "Zr 0.00 -5.83 -1.70", "Zr -5.38 -2.25 -1.79", "Zr 5.38 2.26 -1.79"]}, "heaped": {"shape": "three-dimensional", "raised_atoms": 1, "distances_between_neighbours_ang": [2.58, 2.59, 2.61, 2.65, 2.77, 2.8, 2.81, 2.84, 3.0], "each_atom's_nearest_in_the_slab_ang": ["N 1.99", "N 2.00", "N 2.01", "N 1.98", "N 2.01", "Zr 3.49"], "heights_over_the_clean_slab's_highest_atom_but_H_ang": [1.72, 1.72, 1.75, 1.73, 1.73, 3.42], "largest_move_of_a_slab_atom_but_H_ang": 0.25, "bader_charge_e": -2.76, "atoms'_Hirshfeld_moments_muB": [0.0, 0.0, 0.0, 0.0, 0.0, 0.0], "moment_of_the_cell_muB": 0.0, "work_function_eV": 3.73, "binding_within_the_cluster_lifted_off_and_frozen_eV": 12.52, "binding_of_that_frozen_cluster_to_the_slab_eV": 17.91, "distance_to_its_periodic_image_ang": 5.2, "atoms_from_its_middle_ang": ["Rh -0.19 2.74 -0.29", "Rh -1.77 0.42 -0.29", "Rh 0.57 -1.20 -0.27", "Rh -0.89 -3.82 -0.28", "Rh 2.10 1.11 -0.28", "Rh 0.19 0.74 1.41"], "nearest_slab_atoms_ang": ["N -1.20 -4.18 -2.21", "N -0.29 3.10 -2.24", "N -2.12 0.33 -2.26", "N 2.48 1.25 -2.25", "N 0.65 -1.51 -2.25", "Zr 1.13 -3.69 -1.99", "Zr 0.17 0.79 -2.08", "Zr -1.64 -1.89 -1.96", "Zr 2.89 -1.00 -1.95", "Zr -2.52 2.59 -1.95", "Zr 1.98 3.49 -1.96", "Zr -0.72 -6.40 -1.97", "Zr -4.31 -0.10 -2.05", "Zr 4.66 1.69 -2.05", "Zr -3.44 -4.61 -2.09"]}}, "lone_adatom": {"binding_against_the_free_atom_eV": {"r²SCAN+rVV10": 4.56, "RPBE": 3.94, "PBEsol": 5.23}, "in_r²SCAN+rVV10": {"each_atom's_nearest_in_the_slab_ang": ["N 1.95"], "heights_over_the_clean_slab's_highest_atom_but_H_ang": [1.69], "largest_move_of_a_slab_atom_but_H_ang": 0.25, "bader_charge_e": -0.73, "atoms'_Hirshfeld_moments_muB": [0.0], "moment_of_the_cell_muB": 0.0, "work_function_eV": 2.6}}, "free_atom's_unpaired_electrons": {"r²SCAN+rVV10": 3.0, "RPBE": 3.0, "PBEsol": 3.0}, "bulk_metal_cohesive_energy_eV": {"r²SCAN+rVV10": 5.79, "RPBE": 4.99, "PBEsol": 6.67}, "clean_slab_in_r²SCAN+rVV10": {"work_function_eV": 2.29}, "other_runs": "Those of the lone adatom, the clean slab and the other references are in this pair's record of two atoms, and each smaller cluster's in its own.", "notes_on_the_results": {"doubts": ["The program questioned the state or energy of the heaped cluster of 5 in RPBE (density_in_vacuum) and the heaped cluster in RPBE (density_in_vacuum)."]}, "run_times": ["relaxations with a learned potential, and not DFT, 5 runs (110 atoms): 1 to 27 s each on one shared H100.", "search for a cluster's structures on the learned potential PET-MAD-S v1.6.0 (110 atoms): 829 s on 8 vCPUs (AMD EPYC).", "search for a cluster's structures on the learned potential PET-OMat-S v1.0.0 (110 atoms): 402 s on 8 vCPUs (AMD EPYC).", "r²SCAN+rVV10 points of a first look at a cluster, in the DFT code, 12 runs (110 atoms): 134 to 470 s each on 16 vCPUs (AMD EPYC, Intel Xeon).", "r²SCAN+rVV10 points of a first look at a cluster (first steps chosen on PET-MAD-S v1.6.0, corrected to them), in the DFT code, 5 runs (110 atoms): 193 to 453 s each on 16 vCPUs (AMD EPYC, Intel Xeon).", "r²SCAN+rVV10 points of a first look at a cluster (first steps chosen on PET-OMat-S v1.0.0, corrected to them), in the DFT code, 5 runs (110 atoms): 176 to 334 s each on 16 vCPUs (AMD EPYC, Intel Xeon).", "r²SCAN+rVV10 points that relax a cluster, with the search for lower states (first steps chosen on PET-OMat-S v1.0.0, corrected to them), in the DFT code (110 atoms): 1,519 s on 32 vCPUs (AMD EPYC).", "r²SCAN+rVV10 points that relax a cluster, with the search for lower states (first steps chosen on PET-MAD-S v1.6.0, corrected to them), in the DFT code (110 atoms): 733 s on 32 vCPUs (AMD EPYC).", "RPBE points that relax a cluster, with the search for lower states (first steps chosen on PET-OMat-S v1.0.0, corrected to them), in the DFT code (110 atoms): 403 s on 32 vCPUs (AMD EPYC).", "PBEsol points that relax a cluster, with the search for lower states (first steps chosen on PET-OMat-S v1.0.0, corrected to them), in the DFT code (110 atoms): 402 s on 32 vCPUs (AMD EPYC).", "r²SCAN+rVV10 single points of a cluster lifted off its slab, with the search for lower states, in the DFT code, 2 runs (6 atoms): 1,043 to 1,271 s each on 8 vCPUs (AMD EPYC).", "RPBE points that relax a cluster, with the search for lower states (first steps chosen on PET-MAD-S v1.6.0, corrected to them), in the DFT code (110 atoms): 414 s on 32 vCPUs (AMD EPYC).", "PBEsol points that relax a cluster, with the search for lower states (first steps chosen on PET-MAD-S v1.6.0, corrected to them), in the DFT code (110 atoms): 440 s on 32 vCPUs (AMD EPYC)."]}